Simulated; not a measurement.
{"subject": "Diffusion of B as an interstitial along the (103)[010] symmetric tilt boundary of WSi2 (C11b)", "series": ["Interstitials diffusing along the (103)[010] symmetric tilt boundary of WSi2 (C11b), in which the moving element changes", "Diffusion of B as an interstitial along grain boundaries of WSi2 (C11b), in which the boundary changes"], "method": "Plane-wave PAW r²SCAN, at a cutoff of 330 eV, with no spin–orbit coupling, zero-point energy, tunnelling or entropy. The periodic cell has 210 sites and one defect, 10.1 Å from its images. Its size is fixed, as are the atoms at its second boundary, 14.2 Å away. The perfect crystal's cell has 81 sites, and meshes that are about as dense. The perfect crystal's lowest form was also relaxed in r²SCAN in a cell of 432 sites. That changes its lowest energy by -0.40 eV in r²SCAN, -0.30 eV in PBEsol and -0.27 eV in RPBE, and the segregation energies count from there. The perfect crystal's barriers are still the smaller cell's. A learned potential proposed the defect's forms and the hops between them, some of several atoms at once, within about 4.5 Å of the boundary. An optimiser of ours then relaxed on r²SCAN's forces the forms that might be lowest, and the forms and saddles of the lowest routes, aiming at 0.03 eV/Å, on 4 k-points and with a Gaussian smearing of 0.25 eV. Those runs had no spin. Hops in which atoms pass from site to site in a ring round the cell, or that take an antisite about half its width from the rest of the defect, were left out. Each relaxed hop was traced from end to end, in steps that move no atom by more than about 1 Å, so a short one may have no points but its ends and its top. No frequencies were calculated. Each energy is a single point on 19 k-points, with a search for lower electronic states, extrapolated from a smearing of 0.15 eV. There the program solves a few k-points and interpolates to the rest, and the search's trials take a coarser mesh. The other methods are such single points on r²SCAN's deciding structures, on 19 k-points, scaled to their own volume of WSi2: PBEsol (330 eV, lengths × 0.9988) and RPBE (330 eV, lengths × 1.011). Lengths, charges and moments are r²SCAN's. A route is a chain of hops that carries B on without end, at least partly along the named direction, and its migration barrier is its highest point over that defect's lowest form. Each migration barrier counts from the lowest state in its own cell, so where the boundary binds the mover it can have a higher one than the crystal and still carry more.", "known_errors": "In random cases without a gap, a second search, twice as hard and on another potential, changed the easiest direction's value by 0.03 eV on average (2% of the mean value), and by over 0.1 eV in 4 of 32, and the other direction's by 0.02 eV on average (1% of the mean value), and by over 0.1 eV in 3 of 32. In tests, mostly of metals' grain boundaries, a new search in a cell of about twice the area changed the easiest direction's value by 0.15 eV on average (8% of the mean value), and by over 0.1 eV in 7 of 12, and the other direction's by 0.13 eV on average (6% of the mean value), and by over 0.1 eV in 3 of 11. One ordered boundary or interface at 0 K isn't a real one, which is more disordered and has many routes. In MoSi2 and WSi2 a defect's energy can converge slowly with the cell's size. So a weak binding's sign may differ at a lower coverage. ", "lab_check": "Too few measurements could be compared to pass or fail our migration barriers in conducting compounds. The mean error of r²SCAN was 1.56 eV for 3 loosely measured activation energies of guests in films of TiN (205% of their size, with all of ours too high). Such measurements disagree widely, and a film may have open gaps between its grains.", "clean_boundary": {"method": "r²SCAN", "crystal": "C11b", "disorientation_deg": 78.16, "energy_J_m2": 0.89, "excess_volume_A": 0.03, "work_of_separation_J_m2": 4.23, "roomiest_hole_radius_A": 1.75, "roomiest_hole_radius_in_the_bulk_A": 1.74, "repeat_in_coincidence_cells": 1, "found_by": "A search of 1,704 trials on interatomic potentials, ranked by the learned PET-MAD, varied the grains' slide, the boundary's number of atoms and its repeat, at the crystal's composition. r²SCAN relaxed the lowest candidates, and this is the lowest of those that ended soundly, or the simplest that ties with it."}, "in_the_perfect_crystal": [{"defect": "B as an interstitial", "searched": {"PET-MAD": {"starts": 30, "forms": 3, "paths": 25}, "r²SCAN": {"forms": 2, "paths": 1}}, "forms": [{"form": "A", "B": {"neighbours_A": {"Si": [1.99, 1.99, 1.99, 1.99], "W": [2.49, 2.49, 2.49, 2.49]}, "next_atom_beyond_those_A": 3.63, "Voronoi_volume_A3": 8.9, "Bader_charge_e": -2.38}, "over_the_lowest_form_eV": {"r²SCAN": 0.0}}, {"form": "B", "B": {"neighbours_A": {"W": [1.93, 1.93], "Si": [2.1, 2.1, 2.11, 2.11]}, "next_atom_beyond_those_A": 3.1, "Voronoi_volume_A3": 8.6, "Bader_charge_e": -1.87}, "over_the_lowest_form_eV": {"r²SCAN": 1.1}}], "main_hops": [{"hop": 1, "between_forms": ["A", "B"], "atoms_that_move_A": [["B", 1.95]], "B_at_the_top": {"neighbours_A": {"Si": [1.94, 1.95], "W": [2.05, 2.05]}, "next_atom_beyond_those_A": 2.45, "Voronoi_volume_A3": 9.1, "Bader_charge_e": -1.69}, "top_over_its_two_ends_eV": {"r²SCAN": [1.72, 0.62]}, "top_over_the_lowest_form_eV": {"r²SCAN": 1.72}}], "lowest_route_in_any_direction": {"hops_in_a_repeat": 4, "repeat_A": 7.8, "highest_hop": 1, "migration_barrier_eV": {"r²SCAN": 1.72, "PBEsol": 1.54, "RPBE": 1.38}}}], "at_the_boundary": [{"defect": "B as an interstitial", "searched": {"PET-MAD": {"starts": 92, "forms": 12, "paths": 163}, "r²SCAN": {"forms": 9, "paths": 12, "further_tops_looked_at": 16}}, "forms": [{"form": "A", "B": {"height_A": 0.0, "neighbours_A": {"Si": [1.92, 1.92, 1.96], "W": [2.19, 2.19, 2.3]}, "next_atom_beyond_those_A": 3.24, "Voronoi_volume_A3": 8.9, "Bader_charge_e": -2.41}, "over_the_lowest_form_eV": {"r²SCAN": 0.0}}, {"form": "B", "B": {"height_A": 0.85, "neighbours_A": {"Si": [1.88, 1.97, 2.01, 2.01]}, "next_atom_beyond_those_A": 2.35, "Voronoi_volume_A3": 8.8, "Bader_charge_e": -2.53}, "over_the_lowest_form_eV": {"r²SCAN": 0.31}}, {"form": "C", "B": {"height_A": 2.56, "neighbours_A": {"Si": [2.0, 2.0, 2.0, 2.0], "W": [2.45, 2.45, 2.52, 2.52]}, "next_atom_beyond_those_A": 3.58, "Voronoi_volume_A3": 8.9, "Bader_charge_e": -2.32}, "over_the_lowest_form_eV": {"r²SCAN": 1.26}}, {"form": "D", "B": {"height_A": 3.56, "neighbours_A": {"Si": [1.99, 1.99, 1.99, 1.99], "W": [2.45, 2.45, 2.47, 2.49]}, "next_atom_beyond_those_A": 3.62, "Voronoi_volume_A3": 8.8, "Bader_charge_e": -2.34}, "over_the_lowest_form_eV": {"r²SCAN": 1.29}}, {"form": "E", "B": {"height_A": 2.91, "neighbours_A": {"Si": [1.83, 1.89], "W": [2.21, 2.21, 2.39, 2.39]}, "next_atom_beyond_those_A": 3.11, "Voronoi_volume_A3": 10.1, "Bader_charge_e": -2.01}, "atoms_between_sites": ["B", "Si"], "host_atoms_well_off_their_sites": 1, "over_the_lowest_form_eV": {"r²SCAN": 2.36}}, {"form": "F", "B": {"height_A": 1.22, "neighbours_A": {"W": [1.93, 1.96], "Si": [2.05, 2.05, 2.19, 2.19]}, "next_atom_beyond_those_A": 2.95, "Voronoi_volume_A3": 8.7, "Bader_charge_e": -1.72}, "over_the_lowest_form_eV": {"r²SCAN": 2.58}}], "main_hops": [{"hop": 1, "between_forms": ["C", "E"], "atoms_that_move_A": [["B", 2.1]], "B_at_the_top": {"height_A": 2.71, "neighbours_A": {"Si": [1.87, 2.36, 2.48, 2.48], "W": [2.15, 2.15]}, "next_atom_beyond_those_A": 2.63, "Voronoi_volume_A3": 10.7, "Bader_charge_e": -1.01}, "top_over_its_two_ends_eV": {"r²SCAN": [1.51, 0.41]}, "top_over_the_lowest_form_eV": {"r²SCAN": 2.77}}, {"hop": 2, "between_forms": ["A", "B"], "atoms_that_move_A": [["B", 2.25]], "B_at_the_top": {"height_A": 0.62, "neighbours_A": {"Si": [1.87, 1.87, 2.23], "W": [2.0]}, "next_atom_beyond_those_A": 2.56, "Voronoi_volume_A3": 10.2, "Bader_charge_e": -1.6}, "top_over_its_two_ends_eV": {"r²SCAN": [2.95, 2.64]}, "top_over_the_lowest_form_eV": {"r²SCAN": 2.95}}, {"hop": 3, "between_forms": ["B", "A"], "atoms_that_move_A": [["B", 2.25]], "B_at_the_top": {"height_A": 0.62, "neighbours_A": {"Si": [1.87, 1.87, 2.23], "W": [2.0]}, "next_atom_beyond_those_A": 2.56, "Voronoi_volume_A3": 10.2, "Bader_charge_e": -1.6}, "top_over_its_two_ends_eV": {"r²SCAN": [2.64, 2.95]}, "top_over_the_lowest_form_eV": {"r²SCAN": 2.95}}, {"hop": 4, "between_forms": ["C", "F"], "atoms_that_move_A": [["B", 1.81]], "B_at_the_top": {"height_A": 1.75, "neighbours_A": {"Si": [1.94, 1.94], "W": [2.07, 2.1]}, "next_atom_beyond_those_A": 2.39, "Voronoi_volume_A3": 9.2, "Bader_charge_e": -1.76}, "top_over_its_two_ends_eV": {"r²SCAN": [1.7, 0.37]}, "top_over_the_lowest_form_eV": {"r²SCAN": 2.96}}, {"hop": 5, "between_forms": ["D", "E"], "atoms_that_move_A": [["B", 2.91], ["Si", 1.0]], "B_at_the_top": {"height_A": 2.81, "neighbours_A": {"Si": [1.82, 1.92], "W": [2.1, 2.1]}, "next_atom_beyond_those_A": 2.63, "Voronoi_volume_A3": 10.1, "Bader_charge_e": -1.72}, "top_over_its_two_ends_eV": {"r²SCAN": [1.91, 0.85]}, "top_over_the_lowest_form_eV": {"r²SCAN": 3.21}}], "lowest_route_along_[010]": {"hops_in_a_repeat": 2, "repeat_A": {"[010]": 3.21, "[-301]": 0.0}, "highest_hop": 2, "migration_barrier_eV": {"r²SCAN": 2.95, "PBEsol": 2.89, "RPBE": 2.72}}, "lowest_route_along_[-301]": {"hops_in_a_repeat": 6, "repeat_A": {"[010]": 1.61, "[-301]": 6.2}, "highest_hop": 5, "migration_barrier_eV": {"r²SCAN": 3.21, "PBEsol": 3.12, "RPBE": 3.0}}}], "result": {"in the perfect crystal": {"migration_barrier_eV": {"r²SCAN": 1.72, "PBEsol": 1.54, "RPBE": 1.38}}, "along [010]": {"migration_barrier_eV": {"r²SCAN": 2.95, "PBEsol": 2.89, "RPBE": 2.72}}, "along [-301]": {"migration_barrier_eV": {"r²SCAN": 3.21, "PBEsol": 3.12, "RPBE": 3.0}}, "segregation_energy_eV_negative_if_bound": {"r²SCAN": -1.43, "PBEsol": -1.51, "RPBE": -1.63}, "easiest_top_over_the_lowest_state_in_the_perfect_crystal_eV": {"r²SCAN": 1.52, "PBEsol": 1.38, "RPBE": 1.09}, "easiest_direction_less_the_perfect_crystal_eV": {"r²SCAN": 1.23, "PBEsol": 1.35, "RPBE": 1.33}, "agreement": "The methods agree on the sign. In r²SCAN, PBEsol and RPBE the migration barrier is higher along the boundary. They span 0.12 eV, or 9% of the largest.", "with_the_segregation_energy_counted": {"about": "That difference plus the segregation energy is the change in the activation energy of the flux that this defect carries, while it's dilute and in equilibrium with the perfect crystal. A strongly bound one soon fills its sites, and then gains less. Another defect may carry more.", "easiest_direction_less_the_perfect_crystal_eV": {"r²SCAN": -0.2, "PBEsol": -0.16, "RPBE": -0.29}, "agreement": "The methods agree on the sign. In r²SCAN, PBEsol and RPBE that flux has a lower activation energy along the boundary. They span 0.13 eV, or 45% of the largest."}, "log10_rates": {"about": "The common logarithm of (kT/h) exp(−E/kT), per second, with that migration barrier as E. The prefactor is assumed, and entropies and correlation are left out, so it may be off by a few powers of ten. It's for a defect that is already there.", "at_100_C": {"easiest direction": {"r²SCAN": -27.0, "PBEsol": -26.1, "RPBE": -23.8, "spread": 3.2}, "perfect crystal": {"r²SCAN": -10.3, "PBEsol": -7.9, "RPBE": -5.7, "spread": 4.6}}, "at_400_C": {"easiest direction": {"r²SCAN": -8.9, "PBEsol": -8.5, "RPBE": -7.2, "spread": 1.7}, "perfect crystal": {"r²SCAN": 0.3, "PBEsol": 1.6, "RPBE": 2.8, "spread": 2.5}}}}, "structures": {"of": "B as an interstitial, at the boundary, relaxed in r²SCAN", "cell_A": [[8.029, -6.1993, 0.0], [8.029, 6.1993, 0.0], [0.0, 0.0, 28.3494]], "boundary_at_z_A": 14.17, "symbols": "Si W Si Si W Si Si W Si Si W Si Si W Si Si Si W Si W Si Si W Si Si W Si Si W Si W Si Si Si W Si Si Si W Si W Si Si W Si Si W Si Si W Si W Si Si Si Si W Si W Si Si W Si Si W Si Si W Si W Si Si Si W Si Si Si W Si W Si Si W Si Si W Si Si W Si W Si Si Si Si W Si W Si Si W Si Si W Si Si W Si W Si Si Si W Si Si Si W Si W Si Si W Si Si W Si Si W Si W Si Si Si Si W Si W Si Si W Si Si W Si Si W Si W Si Si Si W Si Si Si W Si W Si Si W Si Si W Si Si W Si W Si Si Si Si W Si W Si Si W Si Si W Si Si W Si W Si Si Si W Si Si Si W Si W Si Si W Si Si W Si Si W Si W Si Si B", "lowest_form_A": [[0.0, 0.5, 0.0], [1.61, 2.52, 0.0], [0.0, 4.56, 0.0], [3.21, 0.5, 0.0], [4.82, 2.52, 0.0], [3.21, 4.56, 0.0], [6.42, 0.5, 0.0], [8.03, 2.52, 0.0], [6.42, 4.56, 0.0], [9.64, 0.5, 0.0], [11.24, 2.52, 0.0], [9.64, 4.56, 0.0], [12.85, 0.5, 0.0], [14.45, 2.52, 0.0], [12.85, 4.56, 0.0], [1.61, 4.18, 2.02], [0.0, 2.09, 2.02], [1.61, 0.03, 2.04], [1.6, 5.8, 4.04], [-0.0, 3.75, 4.04], [1.61, 1.69, 4.05], [1.6, 3.32, 6.04], [0.0, 1.25, 6.06], [-0.0, 5.39, 6.06], [1.61, 0.82, 8.07], [1.6, 4.96, 8.06], [0.0, 2.9, 8.09], [-0.01, 4.53, 10.08], [1.61, 2.48, 10.11], [0.02, 0.42, 10.09], [-0.01, 6.18, 12.09], [1.59, 4.13, 12.11], [0.0, 2.04, 12.13], [1.32, 5.73, 14.18], [-0.02, 3.68, 14.18], [1.61, 1.65, 14.18], [0.0, 2.04, 16.22], [1.59, 4.13, 16.24], [-0.01, 6.19, 16.26], [0.02, 0.42, 18.26], [1.61, 2.48, 18.24], [-0.01, 4.53, 18.27], [0.0, 2.9, 20.26], [1.6, 4.96, 20.29], [1.61, 0.82, 20.28], [-0.0, 5.4, 22.29], [0.0, 1.25, 22.29], [1.6, 3.32, 22.3], [1.61, 1.69, 24.3], [-0.0, 3.75, 24.31], [1.6, 5.8, 24.31], [1.6, 0.03, 26.32], [0.0, 2.09, 26.33], [1.61, 4.18, 26.33], [4.82, 4.18, 2.02], [3.21, 2.09, 2.02], [4.82, 0.03, 2.04], [4.82, 5.8, 4.04], [3.21, 3.75, 4.04], [4.82, 1.69, 4.05], [4.82, 3.32, 6.04], [3.21, 1.25, 6.06], [3.21, 5.4, 6.06], [4.81, 0.82, 8.07], [4.83, 4.96, 8.06], [3.21, 2.9, 8.08], [3.21, 4.53, 10.06], [4.82, 2.48, 10.11], [3.21, 0.41, 10.1], [3.21, 6.2, 11.99], [4.83, 4.13, 12.11], [3.21, 2.04, 12.14], [5.11, 5.73, 14.18], [3.21, 3.73, 14.18], [4.81, 1.65, 14.18], [3.21, 2.04, 16.21], [4.83, 4.13, 16.24], [3.21, 6.2, 16.36], [3.21, 0.41, 18.25], [4.82, 2.48, 18.24], [3.21, 4.53, 18.29], [3.21, 2.9, 20.27], [4.83, 4.96, 20.29], [4.81, 0.82, 20.28], [3.21, 5.4, 22.29], [3.21, 1.25, 22.29], [4.82, 3.32, 22.3], [4.82, 1.69, 24.3], [3.21, 3.75, 24.31], [4.82, 5.8, 24.31], [4.82, 0.03, 26.32], [3.21, 2.09, 26.33], [4.82, 4.18, 26.33], [8.03, 4.18, 2.02], [6.42, 2.09, 2.02], [8.03, 0.03, 2.04], [8.03, 5.8, 4.04], [6.42, 3.75, 4.04], [8.03, 1.69, 4.05], [8.03, 3.32, 6.05], [6.42, 1.25, 6.06], [6.43, 5.39, 6.06], [8.02, 0.82, 8.06], [8.03, 4.96, 8.07], [6.42, 2.9, 8.09], [6.43, 4.53, 10.08], [8.02, 2.47, 10.1], [6.41, 0.42, 10.09], [6.43, 6.18, 12.09], [8.04, 4.12, 12.13], [6.42, 2.04, 12.13], [8.05, 5.74, 14.18], [6.44, 3.68, 14.18], [8.03, 1.64, 14.18], [6.42, 2.04, 16.22], [8.04, 4.12, 16.22], [6.43, 6.18, 16.26], [6.41, 0.42, 18.26], [8.02, 2.47, 18.25], [6.43, 4.53, 18.27], [6.42, 2.9, 20.26], [8.03, 4.96, 20.28], [8.02, 0.82, 20.29], [6.43, 5.4, 22.29], [6.42, 1.25, 22.29], [8.03, 3.32, 22.3], [8.03, 1.69, 24.3], [6.42, 3.75, 24.31], [8.03, 5.8, 24.31], [8.03, 0.03, 26.32], [6.42, 2.09, 26.33], [8.03, 4.18, 26.33], [11.24, 4.18, 2.02], [9.64, 2.09, 2.02], [11.24, 0.03, 2.03], [11.24, 5.8, 4.04], [9.64, 3.75, 4.04], [11.24, 1.69, 4.05], [11.24, 3.32, 6.05], [9.63, 1.25, 6.06], [9.64, 5.39, 6.07], [11.24, 0.82, 8.06], [11.24, 4.96, 8.07], [9.63, 2.9, 8.09], [9.64, 4.53, 10.09], [11.24, 2.47, 10.09], [9.62, 0.4, 10.08], [9.64, 6.19, 12.11], [11.24, 4.14, 12.12], [9.63, 2.04, 12.1], [11.24, 5.74, 14.18], [9.63, 3.69, 14.18], [11.24, 1.79, 14.18], [9.63, 2.04, 16.24], [11.24, 4.14, 16.23], [9.64, 6.19, 16.24], [9.62, 0.4, 18.27], [11.24, 2.47, 18.26], [9.64, 4.53, 18.26], [9.63, 2.9, 20.26], [11.24, 4.96, 20.27], [11.24, 0.82, 20.29], [9.64, 5.4, 22.28], [9.63, 1.25, 22.29], [11.24, 3.32, 22.3], [11.24, 1.69, 24.3], [9.64, 3.75, 24.31], [11.24, 5.8, 24.31], [11.24, 0.03, 26.32], [9.64, 2.09, 26.33], [11.24, 4.18, 26.33], [14.45, 4.18, 2.02], [12.85, 2.09, 2.02], [14.45, 0.03, 2.04], [14.45, 5.8, 4.04], [12.85, 3.75, 4.04], [14.45, 1.69, 4.05], [14.45, 3.32, 6.05], [12.85, 1.25, 6.06], [12.84, 5.39, 6.07], [14.46, 0.82, 8.06], [14.45, 4.96, 8.07], [12.85, 2.9, 8.09], [12.84, 4.53, 10.09], [14.46, 2.47, 10.1], [12.86, 0.4, 10.08], [12.85, 6.19, 12.11], [14.44, 4.12, 12.13], [12.85, 2.04, 12.1], [14.43, 5.74, 14.18], [12.85, 3.7, 14.18], [14.46, 1.64, 14.18], [12.85, 2.04, 16.25], [14.44, 4.12, 16.22], [12.85, 6.19, 16.24], [12.86, 0.4, 18.27], [14.46, 2.47, 18.25], [12.84, 4.53, 18.26], [12.85, 2.9, 20.26], [14.45, 4.96, 20.28], [14.46, 0.82, 20.29], [12.84, 5.4, 22.28], [12.85, 1.25, 22.29], [14.45, 3.32, 22.3], [14.45, 1.69, 24.3], [12.85, 3.75, 24.31], [14.45, 5.8, 24.31], [14.45, 0.03, 26.32], [12.85, 2.09, 26.33], [14.45, 4.18, 26.33], [3.21, 6.03, 14.17]], "top_of_the_easiest_route_A": [[0.0, 0.5, 0.0], [1.61, 2.52, 0.0], [0.0, 4.56, 0.0], [3.21, 0.5, 0.0], [4.82, 2.52, 0.0], [3.21, 4.56, 0.0], [6.42, 0.5, 0.0], [8.03, 2.52, 0.0], [6.42, 4.56, 0.0], [9.64, 0.5, 0.0], [11.24, 2.52, 0.0], [9.64, 4.56, 0.0], [12.85, 0.5, 0.0], [14.45, 2.52, 0.0], [12.85, 4.56, 0.0], [1.61, 4.17, 2.02], [0.01, 2.09, 2.02], [1.62, 0.03, 2.03], [1.61, 5.79, 4.03], [0.01, 3.74, 4.03], [1.62, 1.68, 4.04], [1.61, 3.3, 6.04], [0.01, 1.24, 6.05], [0.0, 5.38, 6.05], [1.61, 0.8, 8.07], [1.6, 4.94, 8.04], [0.01, 2.89, 8.08], [0.01, 4.51, 10.07], [1.6, 2.45, 10.09], [0.0, 0.4, 10.1], [-0.0, 6.18, 12.06], [1.61, 4.13, 12.1], [-0.01, 2.03, 12.14], [1.36, 5.64, 14.38], [-0.03, 3.68, 14.18], [1.6, 1.64, 14.17], [-0.0, 2.05, 16.22], [1.63, 4.13, 16.26], [-0.03, 6.21, 16.31], [-0.01, 0.43, 18.26], [1.6, 2.49, 18.26], [-0.01, 4.55, 18.29], [0.0, 2.92, 20.28], [1.6, 4.98, 20.3], [1.6, 0.84, 20.29], [-0.01, 5.41, 22.3], [-0.01, 1.27, 22.3], [1.6, 3.33, 22.31], [1.6, 1.7, 24.31], [-0.01, 3.76, 24.32], [1.6, 5.81, 24.32], [1.59, 0.04, 26.32], [-0.01, 2.1, 26.33], [1.6, 4.18, 26.34], [4.83, 4.17, 2.02], [3.22, 2.09, 2.02], [4.83, 0.03, 2.03], [4.83, 5.79, 4.03], [3.22, 3.74, 4.03], [4.82, 1.68, 4.04], [4.83, 3.3, 6.04], [3.22, 1.24, 6.05], [3.22, 5.38, 6.05], [4.82, 0.8, 8.07], [4.84, 4.95, 8.05], [3.22, 2.88, 8.07], [3.22, 4.46, 10.01], [4.83, 2.44, 10.09], [3.21, 0.4, 10.1], [3.28, 6.11, 11.84], [4.82, 4.1, 12.11], [3.21, 2.04, 12.13], [4.78, 5.75, 14.14], [3.19, 3.71, 14.16], [4.81, 1.66, 14.18], [3.21, 2.06, 16.21], [4.8, 4.16, 16.21], [3.23, 6.24, 16.34], [3.2, 0.44, 18.25], [4.81, 2.49, 18.26], [3.21, 4.56, 18.29], [3.2, 2.92, 20.27], [4.82, 4.98, 20.3], [4.8, 0.84, 20.29], [3.2, 5.41, 22.3], [3.2, 1.27, 22.3], [4.81, 3.33, 22.31], [4.81, 1.7, 24.31], [3.2, 3.76, 24.32], [4.81, 5.81, 24.32], [4.8, 0.04, 26.32], [3.2, 2.1, 26.33], [4.81, 4.18, 26.34], [8.04, 4.17, 2.02], [6.43, 2.09, 2.02], [8.04, 0.03, 2.03], [8.04, 5.79, 4.03], [6.43, 3.74, 4.03], [8.04, 1.68, 4.04], [8.04, 3.3, 6.04], [6.43, 1.24, 6.05], [6.44, 5.38, 6.05], [8.03, 0.81, 8.05], [8.04, 4.95, 8.07], [6.43, 2.88, 8.08], [6.43, 4.5, 10.08], [8.04, 2.46, 10.09], [6.43, 0.39, 10.1], [6.41, 6.18, 12.12], [8.02, 4.12, 12.14], [6.43, 2.03, 12.14], [8.01, 5.75, 14.19], [6.41, 3.71, 14.18], [8.04, 1.66, 14.18], [6.4, 2.06, 16.22], [8.01, 4.15, 16.23], [6.42, 6.2, 16.26], [6.39, 0.44, 18.28], [8.01, 2.49, 18.27], [6.41, 4.55, 18.27], [6.41, 2.92, 20.28], [8.02, 4.98, 20.28], [8.02, 0.84, 20.3], [6.42, 5.41, 22.3], [6.41, 1.27, 22.3], [8.02, 3.33, 22.31], [8.02, 1.7, 24.31], [6.42, 3.76, 24.32], [8.02, 5.81, 24.32], [8.01, 0.04, 26.32], [6.42, 2.1, 26.33], [8.02, 4.18, 26.33], [11.25, 4.17, 2.02], [9.64, 2.09, 2.02], [11.26, 0.03, 2.03], [11.25, 5.79, 4.03], [9.64, 3.74, 4.04], [11.25, 1.68, 4.04], [11.25, 3.3, 6.04], [9.64, 1.24, 6.05], [9.64, 5.38, 6.06], [11.25, 0.81, 8.04], [11.25, 4.95, 8.07], [9.64, 2.89, 8.08], [9.64, 4.51, 10.09], [11.25, 2.46, 10.08], [9.62, 0.38, 10.03], [9.63, 6.18, 12.1], [11.23, 4.12, 12.15], [9.65, 2.04, 12.08], [11.24, 5.76, 14.17], [9.6, 3.75, 14.19], [11.27, 1.97, 14.65], [9.56, 2.07, 16.32], [11.23, 4.19, 16.27], [9.63, 6.21, 16.24], [9.63, 0.43, 18.29], [11.24, 2.5, 18.29], [9.62, 4.56, 18.28], [9.62, 2.92, 20.28], [11.23, 4.99, 20.29], [11.24, 0.84, 20.3], [9.63, 5.41, 22.29], [9.62, 1.27, 22.3], [11.23, 3.33, 22.31], [11.23, 1.7, 24.31], [9.63, 3.76, 24.32], [11.23, 5.81, 24.32], [11.22, 0.04, 26.32], [9.63, 2.1, 26.33], [11.23, 4.18, 26.33], [14.46, 4.17, 2.02], [12.85, 2.09, 2.02], [14.47, 0.03, 2.03], [14.46, 5.79, 4.03], [12.85, 3.74, 4.04], [14.46, 1.68, 4.04], [14.46, 3.3, 6.04], [12.86, 1.24, 6.05], [12.85, 5.38, 6.06], [14.48, 0.81, 8.05], [14.45, 4.95, 8.07], [12.86, 2.89, 8.08], [12.85, 4.52, 10.1], [14.46, 2.46, 10.1], [12.91, 0.42, 10.02], [12.85, 6.18, 12.12], [14.46, 4.12, 12.13], [12.85, 2.04, 12.11], [14.46, 5.76, 14.17], [12.86, 3.74, 14.19], [14.41, 1.62, 14.19], [12.93, 2.07, 16.33], [14.45, 4.15, 16.23], [12.84, 6.21, 16.25], [12.84, 0.42, 18.28], [14.46, 2.5, 18.28], [12.84, 4.56, 18.28], [12.84, 2.92, 20.28], [14.44, 4.98, 20.29], [14.45, 0.84, 20.3], [12.84, 5.41, 22.29], [12.84, 1.27, 22.3], [14.44, 3.33, 22.31], [14.44, 1.7, 24.31], [12.84, 3.76, 24.32], [14.44, 5.81, 24.32], [14.44, 0.04, 26.32], [12.84, 2.1, 26.33], [14.44, 4.18, 26.34], [2.54, 6.84, 13.55]]}, "run_times": ["search for forms and paths on the learned potential PET-MAD (211 atoms): 4,957 s on 16 vCPUs (AMD EPYC).", "r²SCAN relaxations of forms, paths and saddles in the DFT code, 13 runs (211 atoms): 11 to 101 s each on one H100.", "force constants on the learned potential PET-MAD, from which DFT's optimiser starts, 8 runs (211 atoms): 55 to 228 s each on 8 vCPUs (AMD EPYC, Intel Xeon).", "search for forms and paths on the learned potential PET-MAD, 15 runs (82 to 211 atoms): 3 to 1,790 s each on 8 vCPUs (AMD EPYC, Intel Xeon).", "r²SCAN single point, with a search for lower electronic states, in the DFT code, 13 runs (211 to 433 atoms): 30 to 52 s each on one H100.", "PBEsol stresses of the perfect crystal, for its lattice, in the DFT code (3 atoms): 22 s on 16 vCPUs (AMD EPYC).", "PBEsol single point, with a search for lower electronic states, in the DFT code, 5 runs (211 to 433 atoms): 20 to 29 s each on one H100.", "RPBE stresses of the perfect crystal, for its lattice, in the DFT code (3 atoms): 25 s on 16 vCPUs (AMD EPYC).", "RPBE single point, with a search for lower electronic states, in the DFT code, 5 runs (211 to 433 atoms): 22 to 31 s each on one H100.", "r²SCAN single point, with a search for lower electronic states, in the DFT code (210 atoms): 636 s on 16 vCPUs (AMD EPYC).", "PBEsol single point, with a search for lower electronic states, in the DFT code (210 atoms): 320 s on 16 vCPUs (AMD EPYC).", "RPBE single point, with a search for lower electronic states, in the DFT code (210 atoms): 329 s on 16 vCPUs (AMD EPYC).", "r²SCAN relaxations of forms, paths and saddles in the DFT code, 3 runs (82 atoms): 177 to 299 s each on 8 vCPUs (Intel Xeon).", "r²SCAN single point, with a search for lower electronic states, in the DFT code, 5 runs (81 to 82 atoms): 194 to 335 s each on 8 vCPUs (AMD EPYC, AMD EPYC 9755).", "PBEsol single point, with a search for lower electronic states, in the DFT code, 4 runs (81 to 82 atoms): 87 to 124 s each on 8 vCPUs (AMD EPYC, AMD EPYC 9755, Intel Xeon).", "RPBE single point, with a search for lower electronic states, in the DFT code, 4 runs (81 to 82 atoms): 109 to 230 s each on 8 vCPUs (AMD EPYC, Intel Xeon).", "r²SCAN relaxation (82 atoms): 47 s on 8 vCPUs (AMD EPYC).", "r²SCAN relaxation (433 atoms): 16 s on one H100."]}